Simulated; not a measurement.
{"formula": "K3Po2", "space_group": "C2/c", "property": "Bader charges", "method": {"name": "r²SCAN+rVV10, with Bader's analysis of the density", "program": "our DFT code", "known_error": "In our tests on over 100 crystals, our DFT code's and VASP's mean charges of an element differed by 0.01 e in the median, and by about 0.3 e at most, in perchlorates, where our DFT code's match a calculation with all the electrons."}, "notes": ["A Bader charge is not an oxidation state: in a salt it's usually smaller, and in an alloy it also counts how the atoms share the space.", "Our own script averages the atoms' charges, and gives any maximum of the density on a bond between two like atoms of a non-metal or metalloid to those atoms.", "Electrons between the atoms, as in an electride, count as an atom's unless the density has a maximum there.", "The values leave out spin–orbit coupling.", "The remaining notes are on the crystal's structure and ground state.", "Nearly all the compounds of Po from which the hull is built are copies of like elements' compounds, so a missing competing phase is likelier than usual."], "caution": "The crystal's structure or ground state is in some doubt; see the notes after the results.", "values": {"mean_charges_e": {"K": 0.76, "Po": -1.14}, "mean_basin_volumes_Å3": {"K": 24.0, "Po": 62.6}}, "structure": {"cell": {"a": 9.519, "b": 9.537, "c": 9.207, "beta": 107.6}, "sites": [["K", "4e", 0, 0.1259, 0.25], ["K", "8f", 0.1984, 0.4373, 0.9812], ["Po", "8f", 0.1274, 0.2283, 0.6375]], "relaxed_in": "r²SCAN+rVV10", "starting_structure": "a guess, made by putting other elements into another crystal's structure, with its cell estimated from like compounds, by learned potentials and a fit to DFT's volumes"}, "ground_state": {"method": "r²SCAN+rVV10", "program": "our DFT code", "energy_above_hull_meV_per_atom": 41, "magnetic_order": "none"}, "notes_on_the_results": {"notes": ["The remaining notes are on the crystal's structure and ground state.", "The ground state's bands, in r²SCAN+rVV10, touch or overlap only slightly, and that functional can close a real gap.", "Spin–orbit coupling takes the ground state's density of states at the Fermi level from 0.10 to 0.13 per eV per atom."]}, "run_times": {"this_property": ["Our DFT code, r²SCAN+rVV10 single point with Bader charges (10 atoms, 256 k-points): 35 s on 16 vCPUs (Intel Xeon)."]}}